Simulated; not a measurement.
{"reaction": "SiCl(CH3)3 + CH3CH2OH → Si(CH3)3(OCH2CH3) + HCl", "what": "Protolysis in the gas: the CH3CH2O of CH3CH2OH takes the place of Cl on Si, and that leaves with its H.", "about": "One reaction of two uncharged molecules in the gas. The first is a precursor for atomic layer or chemical vapour deposition, a fragment of one or the product of its earlier exchanges, and the other a co-reactant, etchant, by-product or radical that it may meet. Such reactions run where doses overlap, and are only analogues of those on a surface. The reaction was listed by rule, so the same pair may react faster in another way, and its molecules may never have been made. Each is taken as a monomer, though some, such as BH3 and many of Al's, dimerise. Formulas show which atoms are joined, and no multiple bonds.", "method": {"program": "PySCF 2.15.1, in Gaussian basis sets with density fitting. Elements beyond Kr have scalar-relativistic core potentials, and lighter ones no relativity.", "search": "The learned potential OrbMol-v2 searched each molecule's shapes, conformers and spins. It sought the path from random guesses with the bonds half made, and by drawing the free molecules together, and followed each saddle down on both sides. Isomers of one complex are taken to interconvert freely.", "structures": "The lowest few forms of each molecule and the lowest path's saddles were relaxed in ωB97X-D3(BJ), in def2-TZVP with def2-SVP on C and H. So were that path's intermediates, and the reactants' complex and the deepest one where the potential binds them by over 34 kJ/mol, in one whole spin. That functional also gave the harmonic vibrations (by finite differences), the dipoles, the Mayer bond orders and the Hirshfeld charges, whose free atoms are spherical, spin-restricted Hartree–Fock ones.", "energies": "Single points on those structures in def2-TZVPD, with no counterpoise correction. ωB97M-V is the main method, and each molecule has the spin that is lowest in it. Open shells are unrestricted, and so is a singlet saddle, pair's complex or molecule with a partly filled d shell, where ωB97X-D3(BJ) finds that lower. Those states were tested for stability only in that functional, from which the others start. The d⁰ molecules of Cr, Ru and Os were tested too, unless a doubt says otherwise, but are taken as open shells only where all four functionals prefer that by 8 kJ/mol or more, since exact exchange favours it. Other singlet molecules are restricted and untested. r²SCAN has no exact exchange, and usually puts barriers too low. Spin–orbit coupling is left out, but for the levels of free O, OH and halogen atoms, which are from separate first-order PBE0 runs in our DFT code.", "CCSD(T)": "On restricted Hartree–Fock orbitals with a frozen core, in def2-TZVPP, plus MP2's change on going to def2-QZVPP. It isn't extrapolated to a complete basis. Transition metals' outer s and p shells, and the d shells of Ga to Br and In to I, are correlated in these valence bases with no counterpoise correction, which overbinds their saddles and complexes (by up to 26 kJ/mol, or 39%, in a few tests in MP2).", "thermal_terms": "Ideal gases at 1 bar, of rigid rotors with unscaled harmonic vibrations, each in one conformer. The entropy of modes under about 100 cm⁻¹ is damped by Grimme's formula. All the methods share these terms.", "rates": "Transition-state theory from the free reactants over each saddle, with Eckart's tunnelling. That is in series with their meeting, as hard spheres 5 Å across, and with the products' parting, by detailed balance with such a meeting (or for a single product, with its falling apart at kT/h). They're forward rates, in the limit of high pressure, with any complex in a steady state. An error of 10 kJ/mol changes one eightfold at 300 °C. The shared entropies' error can be tenfold too, and isn't in the spread."}, "known_errors": ["Against measurements on small molecules, ωB97M-V missed three of our five marks. Its reaction enthalpies are off by 7 kJ/mol on average (8%) in 27 cases with no transition metal, which passed, and by 20 (24%) in 14 with one, which missed. Its 16 rates of abstraction are off threefold on average, which passed. Its 12 other rates are off twentyfold, and their changes between like cases by 106%, which missed. The worst are its only two of transition metals: Ti(NMe2)4 with NH3 is ten million times too slow, for no known reason, and Fe(CO)4 with H2, which changes spin, 20,000 times too fast. Its 20 activation energies are off by 7 kJ/mol (42%), which missed. In that order CCSD(T), which lacks that Ti case, is off by 6%, 16%, elevenfold, eightfold and 21%. Four more cases have no calculated rate. Nearly all the rates are of silanes and germanes, and none is of Mo, W, Ru, Rh or Ir, nor of an exchange between centres, a silylation, an addition to an oxo or a transfer of O.", "In 47 random cases with a rate, most of them small, a separate search from other random starts gave one over ten times higher in 1 (2%), by 300,000 times, and over ten times lower in 2.", "DFT refines only the potential's lowest saddle for a stage, unless that fails. "], "molecules": {"SiCl(CH3)3": {"spin": "singlet", "reacting_bonds": ["Si–Cl 2.08 Å, order 1.09"], "charges_e": ["Si +0.39"], "dipole_D": 2.32, "symmetry_number": 3}, "CH3CH2OH": {"spin": "singlet", "reacting_bonds": ["H–O 0.96 Å, order 0.98"], "dipole_D": 1.66, "symmetry_number": 1}, "Si(CH3)3(OCH2CH3)": {"spin": "singlet", "reacting_bonds": ["Si–O 1.66 Å, order 1.13"], "charges_e": ["Si +0.43"], "dipole_D": 1.04, "symmetry_number": 1}, "HCl": {"spin": "singlet", "reacting_bonds": ["H–Cl 1.28 Å, order 0.99"], "dipole_D": 1.26, "symmetry_number": 1}}, "reaction_enthalpy_at_298_K_kJ_mol": {"ωB97M-V": 4.3, "PW6B95-D3(BJ)": 7.1, "PBE0-D3(BJ)": 11.1, "r²SCAN-D4": 5.6, "CCSD(T)": 1.1, "range": "10.0 kJ/mol, of values near zero", "signs": "too near zero to tell"}, "of_which_zero_point_kJ_mol": -10.7, "reaction_entropy_at_298_K_J_mol_K": -14.8, "ωB97M-V_reaction_free_energy_at_1_bar_kJ_mol": {"100 °C": 10.5, "200 °C": 12.9, "300 °C": 15.4, "400 °C": 17.8}, "paths": [{"whole_spin": "singlet", "tries": 176, "path": "The lowest found. A lower one may exist.", "stages": [{"saddle_between": "the reactants' complex and the products' complex, by descents on the potential, whose saddle is like this one", "imaginary_mode_cm-1": "153i", "enthalpy_over_the_free_reactants_at_298_K_kJ_mol": {"ωB97M-V": 86.1, "PW6B95-D3(BJ)": 88.1, "PBE0-D3(BJ)": 89.1, "r²SCAN-D4": 86.1, "CCSD(T)": 91.2, "range": "5.1 kJ/mol, 6% of their mean size", "signs": "agree"}, "of_which_zero_point_kJ_mol": 8.4, "entropy_at_298_K_J_mol_K": -179.0, "parting": ["Si–Cl 2.38 Å, order 0.71", "H–O 0.98 Å, order 0.86"], "forming": ["Si–O 2.06 Å, order 0.48", "H–Cl 2.02 Å, order 0.15"], "charge_on_the_first_reactants_atoms_e": -0.21, "structure_Å": "C 0.00 0.00 0.00; H -0.68 -0.25 -0.83; H 0.13 -0.91 0.60; H 0.99 0.28 -0.40; Si -0.70 1.39 1.06; C -1.39 2.85 0.14; H -2.03 2.53 -0.69; H -0.58 3.48 -0.24; H -2.01 3.47 0.81; C 0.91 2.01 1.85; H 0.78 2.90 2.48; H 1.45 1.24 2.44; H 1.58 2.28 1.02; Cl -2.75 0.20 1.06; C -0.68 -0.38 4.07; H -0.25 -0.73 5.02; H -1.63 -0.92 3.90; H 0.01 -0.64 3.26; C -0.92 1.12 4.14; H -1.60 1.38 4.97; H 0.02 1.67 4.29; O -1.50 1.65 2.93; H -2.37 1.22 2.77"}]}], "rates": {"°C": [100, 200, 300, 400], "log10_rate_constant_cm3_per_molecule_and_s": {"ωB97M-V": [-27.9, -25.2, -23.5, -22.2], "PW6B95-D3(BJ)": [-28.2, -25.5, -23.7, -22.4], "PBE0-D3(BJ)": [-28.3, -25.6, -23.8, -22.5], "r²SCAN-D4": [-27.9, -25.2, -23.5, -22.2], "CCSD(T)": [-28.6, -25.8, -24.0, -22.6], "range": [0.7, 0.6, 0.5, 0.4]}, "ωB97M-V_log10_chance_per_collision": [-18.5, -15.9, -14.2, -13.0], "ωB97M-V_limited_at_300_°C_by": "a saddle", "ωB97M-V_tunnelling_factor_at_the_highest_saddle": [1.0, 1.0, 1.0, 1.0]}, "run_times": ["search over shapes, conformers and spins, with the learned potential OrbMol-v2, 4 runs (2 to 21 atoms): 10 to 47 s each on 4 vCPUs (AMD EPYC, Intel Xeon).", "ωB97X-D3(BJ) relaxations and vibrations, and single points in four functionals, in PySCF, 2 runs (14 to 21 atoms): 279 to 603 s each on 8 vCPUs (AMD EPYC, Intel Xeon).", "ωB97X-D3(BJ) relaxations and vibrations, and single points in four functionals, in PySCF, 2 runs (2 to 9 atoms): 8 to 112 s each on 4 vCPUs (AMD EPYC, Intel Xeon).", "search for a reaction's path, with the learned potential OrbMol-v2, 2 runs (23 atoms): 1,046 to 1,087 s each on 16 vCPUs (AMD EPYC).", "ωB97X-D3(BJ) saddle search and vibrations, and single points in four functionals, in PySCF (23 atoms): 1,394 s on 8 vCPUs (AMD EPYC).", "CCSD(T) in a triple-zeta basis, and MP2 in that and a quadruple-zeta one, in PySCF, 2 runs (21 to 23 atoms): 3,001 to 3,514 s each on 32 vCPUs (AMD EPYC, Intel Xeon).", "CCSD(T) in a triple-zeta basis, and MP2 in that and a quadruple-zeta one, in PySCF (14 atoms): 504 s on 16 vCPUs (AMD EPYC).", "CCSD(T) in a triple-zeta basis, and MP2 in that and a quadruple-zeta one, in PySCF, 2 runs (2 to 9 atoms): 4 to 73 s each on 4 vCPUs (AMD EPYC, Intel Xeon)."]}